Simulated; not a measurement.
{"material": "P2₁2₁2₁ As₂O₅(100) on F-43m AlSb(100)", "family": "junctions of semiconductors and insulators", "design": {"substrate": "AlSb", "film": "As2O5", "fit": 1}, "method": "One abrupt interface between two stoichiometric slabs in vacuum, at 0 K, with the film strained to the substrate. Indices are on the axes of each space group's standard setting. Each crystal was relaxed beforehand in r²SCAN+rVV10 in VASP. The learned potential PET-MAD ranked its faces and endings, and with D3 chose the arrangement, and but for magnetic metals and some other magnets set the film's thinning and inner displacements and each slab's far face, which DFT holds as they are. r²SCAN+rVV10 in our DFT code (PAW, 480 eV, dipole correction) relaxed up to 6 Å on each side of the interface, and the same atoms of each slab alone, for up to three pairs of endings. The values are those of the pair with the highest work of separation less the cost of its two cuts, which is the potential's less what the bare slabs gain in DFT. Band edges are those of the unstrained bulk crystals in HSE06, plus any spin–orbit shift from r²SCAN in VASP, lined up by the atoms' potentials in each slab's middle, and followed to the interface along any field there.", "check_against_measurements": {"summary": "The valence offsets were compared with published measurements on 103 pairs, whatever face was measured, and the conduction offsets on 40, many of them derived from measured gaps. They were 0.91 and 0.93 eV off (root mean square). Half of the valence offsets were within 0.38 eV, but 19 missed by over 1 eV, and the worst by 3.9 eV. Sorted afterwards, those with a face that is said to be made neutral by a partly filled plane, or with a warning of a field, did no better than predicting no change, and those with a gap of over 6 eV were about 1.2 eV off. The work and the dipole are unchecked. About a fifth of the library was added after this comparison: most of its magnets, ordered alloys and semimetals, every crystal of over 24 atoms, and those with Pr, Nd or a noble gas.", "properties": {"valence offset": {"bar": "missed, with a mean error in a change of 0.92 eV, against a bar of 0.35 and 1.76 for predicting no change", "least_change_taken_as_resolved": "0.95 eV"}, "conduction offset": {"bar": "missed, with a mean error in a change of 0.70 eV, against a bar of 0.35 and 1.42 for predicting no change", "least_change_taken_as_resolved": "0.95 eV"}}}, "known_limit": "Our DFT code often warns that a k-mesh, which is shifted off Γ, lacks the crystal's symmetry. For 107 bulk crystals with that warning, the HSE06 gaps were within 0.1 eV of VASP's. Its effect on the slabs is untested.", "warnings": ["Only those faces of As₂O₅ that have small cells were tried, so it may have one of lower energy.", "Nothing tests how far the two crystals would react in time, or whether this interface could be grown. Other faces, endings or oxygen contents can give very different values."], "caution": "Some of these results are doubtful; see the notes after them.", "substrate": {"formula": "AlSb", "space_group": "F-43m", "lattice_lengths_A": [6.165, 6.165, 6.165], "face": "(100)", "cells_in_the_ending": 2, "outer_planes_before_relaxing": "Al, Sb₂ at 1.5 Å", "on_the_relaxed_bare_face": "each element's outermost atom lies at a depth of 0.0 Å for Sb and 0.2 Å for Al", "hse06_gap_eV": 1.55, "r2scan_rvv10_gap_without_spin_orbit_coupling_eV": 1.45, "spin_orbit_coupling_included": true, "bare_ionisation_energy_eV": 5.06, "bare_electron_affinity_eV": 3.51}, "film": {"formula": "As2O5", "space_group": "P2_12_12_1", "lattice_lengths_A": [4.635, 8.477, 8.655], "face": "(100)", "cells_in_the_ending": 1, "outer_planes_before_relaxing": "O, O₂ at 0.8 Å, As₂O at 1.2 Å, O at 1.4 Å (the cut goes through a plane of As₂O₃, and leaves it partly filled, with As₂O₂)", "on_the_relaxed_bare_face": "each element's outermost atom lies at a depth of 0.0 Å for O and 1.3 Å for As", "note": "The lattice lengths are the unstrained crystal's, and the bare levels the strained film's.", "hse06_gap_eV": 3.79, "r2scan_rvv10_gap_without_spin_orbit_coupling_eV": 2.52, "spin_orbit_coupling_included": true, "bare_ionisation_energy_eV": 10.02, "bare_electron_affinity_eV": 6.23}, "fit": "1 cell of As₂O₅(100) on 4 of AlSb(100), with [001] along [01-1], in 76.0 Å² and 176 atoms; the film is strained by +2.9% and +0.7% in the plane and −1.1% along its normal", "values": {"valence_offset_eV": -3.91, "conduction_offset_eV": -1.68, "work_of_separation_J_per_m2": 2.48, "shortest_distance_across_A": 1.78, "interface_dipole_eV": 1.05, "alignment": "a broken gap (type III), with the lower conduction edge in As₂O₅ and the higher valence edge in AlSb"}, "standard_errors": {"valence_offset_eV": 0.2, "conduction_offset_eV": 0.2, "interface_dipole_eV": 0.2}, "definitions": {"valence_offset_eV": "The film's valence edge less the substrate's.", "conduction_offset_eV": "The film's conduction edge less the substrate's.", "work_of_separation_J_per_m2": "The energy to part the interface into two relaxed slabs, with the film still strained.", "shortest_distance_across_A": "The shortest distance between an atom of the substrate and one of the film.", "interface_dipole_eV": "How far joining raises the film's levels against the substrate's, from where a common vacuum level puts them.", "standard_errors": "Rough allowances for tied endings, a field in a slab, charge in r²SCAN's bands or a semimetal's gap on the k-mesh. They aren't statistical, and leave out the method's own error."}, "search": ["the learned potential PET-MAD, with D3's dispersion, relaxed 96 placings of 6 pairs of endings, and has a work of separation of 2.83 J/m² for this one", "AlSb(100) is made neutral by a partly filled outer plane, and ends, before relaxing and in 2 cells of its face, in Al, Sb₂ at 1.5 Å", "As₂O₅ ends, before relaxing and in one cell of its face, in O, O₂ at 0.8 Å, As₂O at 1.2 Å, O at 1.4 Å (the cut goes through a plane of As₂O₃, and leaves it partly filled, with As₂O₂)", "As₂O₅ is chiral, and the search may have laid it in either hand"], "other_endings": ["in the same DFT with AlSb ending in Sb, Al₂ at 1.5 Å, which ranks 0.68 J/m² behind: valence offset −3.79 eV, conduction offset −1.56 eV, dipole +0.56 eV and work of separation 2.13 J/m², with a bare ionisation energy of 5.67 eV for AlSb and O–Al nearest across (its joined cell's furthest atom, of Al, moved 2.06 Å; less sure, for a field in a slab, charge in r²SCAN's own bands, states deep in a bare slab's gap, a rearranged joined cell, a rearranged bare slab and the start of a reaction or of mixing)"], "bonding": "shortest distance across 1.78 Å (O–Al, the film's atom first); contacts within 1.17 times their covalent radii and 0.7 Å of both atoms' shortest: O–Al 5.3 per nm² at 1.78–1.79 Å", "structure": {"cell_A": [[0.0, 8.719, 0.0], [-8.719, 0.0, 0.0], [0.0, 0.0, 57.6]], "symbols": "Al Sb Sb Al Al Sb Sb Al Al Sb Sb Al Al Sb Sb Al Al Sb Sb Al Al Sb Sb Al Al Sb Sb Al Al Sb Sb Al Al Sb Sb Al Al Sb Sb Al Al Sb Sb Al Al Sb Sb Al Al Sb Sb Al Al Sb Sb Al Al Sb Sb Al Al Sb Sb Al O O O As As O O O O As As O O O O O O As As O O O O As As O O O O O O As As O O O O As As O O O O O O As As O O O O As As O O O O O O As As O O O O As As O O O O O O As As O O O O As As O O O O O O As As O O O O As As O O O O O O As As O O O O As As O O O", "substrate_atoms": 64, "positions_from_the_learned_potential_A": [[-8.71, 0.04, 7.79], [-6.8, 4.37, 7.05], [-1.9, 4.37, 7.06], [-6.52, 2.19, 8.64], [-2.18, 2.19, 8.64], [-8.71, 2.14, 10.23], [-8.71, 6.58, 10.24], [-0.0, 0.0, 11.77], [-0.0, 4.36, 11.77], [-6.54, 4.36, 13.31], [-2.18, 4.36, 13.31], [-6.54, 2.18, 14.85], [-2.18, 2.18, 14.85], [-8.72, 2.18, 16.39], [-8.72, 6.54, 16.39], [-8.72, 0.0, 17.93], [-8.72, 4.36, 17.93], [-6.54, 4.36, 19.48], [-2.18, 4.36, 19.48], [-6.54, 2.18, 21.02], [-2.18, 2.18, 21.02], [-8.72, 2.18, 22.56], [-8.72, 6.54, 22.56], [-8.72, 0.0, 24.1], [-0.0, 4.36, 24.1], [-6.53, 4.33, 25.55], [-2.19, 4.36, 25.54], [-6.6, 2.29, 27.27], [-2.09, 2.31, 27.24], [-0.0, 2.92, 28.89], [-0.0, 5.84, 28.6], [-8.47, 6.73, 31.17], [-4.35, 4.4, 7.79], [-2.44, 0.01, 7.05], [-6.26, 0.01, 7.06], [-2.16, 6.55, 8.64], [-6.54, 6.55, 8.64], [-4.35, 6.5, 10.23], [-4.35, 2.22, 10.24], [-4.36, 4.36, 11.77], [-4.36, 0.0, 11.77], [-2.18, 0.0, 13.31], [-6.54, 0.0, 13.31], [-2.18, 6.54, 14.85], [-6.54, 6.54, 14.85], [-4.36, 6.54, 16.39], [-4.36, 2.18, 16.39], [-4.36, 4.36, 17.93], [-4.36, 0.0, 17.93], [-2.18, 0.0, 19.48], [-6.54, 0.0, 19.48], [-2.18, 6.54, 21.02], [-6.54, 6.54, 21.02], [-4.36, 6.54, 22.56], [-4.36, 2.18, 22.56], [-4.36, 4.36, 24.1], [-4.36, 0.0, 24.1], [-2.13, 0.04, 25.72], [-6.59, 0.02, 25.72], [-2.25, 6.47, 27.17], [-6.48, 6.44, 27.16], [-4.36, 6.03, 28.69], [-4.33, 2.31, 28.68], [-4.38, 8.51, 29.41], [-6.73, 3.77, 50.55], [-4.08, 2.96, 49.6], [-1.26, 2.93, 49.53], [-8.7, 6.78, 49.22], [-5.85, 3.35, 49.29], [-3.8, 1.56, 49.46], [-6.12, 1.83, 48.48], [-1.23, 5.67, 48.59], [-7.37, 6.42, 48.14], [-1.07, 3.95, 48.3], [-4.59, 1.04, 47.91], [-0.59, 8.29, 48.34], [-5.67, 4.53, 48.03], [-8.15, 3.84, 47.69], [-3.29, 8.43, 47.65], [-5.74, 8.55, 47.35], [-2.24, 3.91, 47.02], [-7.06, 5.08, 46.97], [-1.67, 8.57, 47.06], [-4.15, 2.18, 46.75], [-1.45, 1.5, 46.72], [-5.76, 6.11, 46.08], [-8.4, 5.63, 45.88], [-5.95, 7.77, 45.83], [-2.61, 2.63, 45.83], [-6.58, 3.73, 45.8], [-1.45, 7.52, 45.75], [-7.58, 8.18, 45.54], [-3.7, 3.89, 45.03], [-1.15, 3.14, 44.88], [-4.71, 8.17, 44.78], [-8.67, 6.92, 44.71], [-5.35, 3.58, 44.67], [-2.93, 1.32, 44.64], [-5.58, 1.92, 44.39], [-1.21, 5.88, 43.89], [-7.29, 6.48, 43.66], [-1.0, 4.21, 43.58], [-4.31, 0.86, 43.58], [-0.37, 8.33, 43.55], [-5.51, 4.64, 43.38], [-8.07, 3.93, 43.19], [-3.23, 8.29, 42.8], [-5.79, 0.28, 42.61], [-2.22, 3.97, 42.44], [-6.99, 5.21, 42.41], [-1.59, 8.57, 42.41], [-4.02, 2.12, 42.33], [-1.37, 1.52, 42.1], [-5.73, 6.28, 41.6], [-8.37, 5.68, 41.37], [-5.95, 7.95, 41.29], [-2.63, 2.58, 41.29], [-6.58, 3.82, 41.26], [-1.43, 7.52, 41.09], [-7.59, 8.23, 40.9], [-3.71, 3.87, 40.51], [-1.15, 3.15, 40.31], [-4.73, 8.19, 40.15], [-8.67, 6.94, 40.12], [-5.36, 3.59, 40.12], [-2.92, 1.32, 40.04], [-5.58, 1.92, 39.81], [-1.21, 5.88, 39.31], [-7.29, 6.48, 39.08], [-1.0, 4.21, 39.0], [-4.31, 0.86, 39.0], [-0.37, 8.33, 38.97], [-5.51, 4.64, 38.8], [-8.07, 3.93, 38.61], [-3.23, 8.29, 38.22], [-5.79, 0.28, 38.03], [-2.22, 3.97, 37.86], [-6.99, 5.21, 37.83], [-1.59, 8.57, 37.82], [-4.02, 2.12, 37.75], [-1.37, 1.52, 37.52], [-5.75, 6.27, 36.99], [-8.37, 5.67, 36.74], [-5.94, 7.94, 36.74], [-2.63, 2.57, 36.74], [-6.57, 3.85, 36.6], [-1.43, 7.54, 36.49], [-7.58, 8.25, 36.33], [-3.7, 3.84, 35.84], [-1.16, 3.14, 35.7], [-4.71, 8.11, 35.59], [-8.68, 6.98, 35.58], [-5.34, 3.5, 35.53], [-2.89, 1.27, 35.49], [-5.54, 1.83, 35.29], [-1.13, 5.88, 34.63], [-7.23, 6.57, 34.5], [-0.9, 4.2, 34.44], [-4.27, 0.78, 34.48], [-0.35, 8.32, 34.33], [-5.51, 4.34, 34.01], [-7.95, 3.95, 34.13], [-3.19, 8.2, 33.63], [-5.76, 0.26, 33.48], [-1.87, 3.91, 33.08], [-6.88, 5.29, 33.43], [-1.57, 8.41, 33.15], [-3.94, 2.05, 33.23], [-1.37, 1.28, 32.57], [-5.5, 6.27, 32.62], [-7.84, 5.31, 32.01], [-5.77, 7.9, 32.18], [-2.65, 2.53, 32.16], [-1.26, 7.35, 31.88], [-7.26, 8.01, 31.4], [-4.56, 8.47, 31.16]], "relaxed_positions_A": [[-8.71, 0.04, 7.79], [-6.8, 4.37, 7.05], [-1.9, 4.37, 7.06], [-6.52, 2.19, 8.64], [-2.18, 2.19, 8.64], [-8.71, 2.14, 10.23], [-8.71, 6.58, 10.24], [0.0, 0.0, 11.77], [0.0, 4.36, 11.77], [-6.54, 4.36, 13.31], [-2.18, 4.36, 13.31], [-6.54, 2.18, 14.85], [-2.18, 2.18, 14.85], [-8.72, 2.18, 16.39], [-8.72, 6.54, 16.39], [-8.72, 0.0, 17.93], [-8.72, 4.36, 17.93], [-6.54, 4.36, 19.48], [-2.18, 4.36, 19.48], [-6.54, 2.18, 21.02], [-2.18, 2.18, 21.02], [-8.72, 2.18, 22.56], [-8.72, 6.54, 22.56], [-8.72, 0.0, 24.1], [0.0, 4.36, 24.1], [-6.53, 4.33, 25.57], [-2.19, 4.35, 25.56], [-6.6, 2.28, 27.28], [-2.11, 2.29, 27.24], [-0.02, 2.91, 28.89], [-0.01, 5.84, 28.59], [-8.48, 6.73, 31.1], [-4.35, 4.4, 7.79], [-2.44, 0.01, 7.05], [-6.26, 0.01, 7.06], [-2.16, 6.55, 8.64], [-6.54, 6.55, 8.64], [-4.35, 6.5, 10.23], [-4.35, 2.22, 10.24], [-4.36, 4.36, 11.77], [-4.36, 0.0, 11.77], [-2.18, 0.0, 13.31], [-6.54, 0.0, 13.31], [-2.18, 6.54, 14.85], [-6.54, 6.54, 14.85], [-4.36, 6.54, 16.39], [-4.36, 2.18, 16.39], [-4.36, 4.36, 17.93], [-4.36, 0.0, 17.93], [-2.18, 0.0, 19.48], [-6.54, 0.0, 19.48], [-2.18, 6.54, 21.02], [-6.54, 6.54, 21.02], [-4.36, 6.54, 22.56], [-4.36, 2.18, 22.56], [-4.36, 4.36, 24.1], [-4.36, 0.0, 24.1], [-2.15, 0.03, 25.72], [-6.57, 0.02, 25.72], [-2.27, 6.46, 27.16], [-6.45, 6.45, 27.17], [-4.35, 5.99, 28.77], [-4.34, 2.35, 28.76], [-4.38, 8.52, 29.34], [-6.73, 3.78, 50.52], [-4.07, 2.97, 49.57], [-1.25, 2.94, 49.5], [-8.7, 6.79, 49.2], [-5.84, 3.36, 49.26], [-3.79, 1.57, 49.43], [-6.11, 1.84, 48.46], [-1.23, 5.68, 48.56], [-7.37, 6.42, 48.11], [-1.06, 3.96, 48.28], [-4.58, 1.04, 47.89], [-0.59, 8.29, 48.32], [-5.66, 4.54, 48.0], [-8.14, 3.85, 47.67], [-3.29, 8.44, 47.63], [-5.73, 8.55, 47.32], [-2.24, 3.92, 46.99], [-7.05, 5.09, 46.95], [-1.67, 8.57, 47.04], [-4.15, 2.18, 46.72], [-1.45, 1.51, 46.69], [-5.76, 6.12, 46.05], [-8.39, 5.64, 45.86], [-5.95, 7.77, 45.81], [-2.61, 2.63, 45.81], [-6.58, 3.74, 45.77], [-1.44, 7.53, 45.73], [-7.58, 8.19, 45.51], [-3.69, 3.9, 45.0], [-1.14, 3.15, 44.85], [-4.71, 8.18, 44.76], [-8.67, 6.93, 44.68], [-5.34, 3.59, 44.65], [-2.93, 1.32, 44.61], [-5.57, 1.92, 44.37], [-1.21, 5.89, 43.86], [-7.28, 6.49, 43.63], [-0.99, 4.22, 43.56], [-4.31, 0.87, 43.55], [-0.37, 8.34, 43.52], [-5.51, 4.65, 43.36], [-8.07, 3.94, 43.17], [-3.23, 8.3, 42.77], [-5.79, 0.29, 42.58], [-2.21, 3.98, 42.41], [-6.99, 5.22, 42.39], [-1.58, 8.58, 42.38], [-4.01, 2.13, 42.31], [-1.36, 1.53, 42.07], [-5.73, 6.29, 41.57], [-8.37, 5.69, 41.34], [-5.94, 7.96, 41.27], [-2.63, 2.59, 41.26], [-6.57, 3.83, 41.23], [-1.43, 7.52, 41.07], [-7.59, 8.24, 40.88], [-3.71, 3.88, 40.48], [-1.15, 3.16, 40.29], [-4.72, 8.19, 40.13], [-8.67, 6.95, 40.1], [-5.35, 3.59, 40.09], [-2.92, 1.32, 40.02], [-5.57, 1.92, 39.78], [-1.21, 5.89, 39.28], [-7.28, 6.49, 39.05], [-0.99, 4.22, 38.97], [-4.31, 0.87, 38.97], [-0.37, 8.34, 38.94], [-5.51, 4.65, 38.78], [-8.07, 3.94, 38.59], [-3.23, 8.3, 38.19], [-5.79, 0.29, 38.0], [-2.21, 3.98, 37.83], [-6.99, 5.22, 37.81], [-1.58, 8.58, 37.8], [-4.01, 2.13, 37.73], [-1.36, 1.53, 37.49], [-5.74, 6.29, 36.99], [-8.36, 5.68, 36.73], [-5.95, 7.96, 36.71], [-2.63, 2.57, 36.68], [-6.55, 3.85, 36.59], [-1.43, 7.53, 36.48], [-7.59, 8.26, 36.32], [-3.71, 3.84, 35.83], [-1.16, 3.15, 35.67], [-4.71, 8.12, 35.57], [-8.68, 6.99, 35.55], [-5.34, 3.5, 35.49], [-2.9, 1.26, 35.47], [-5.54, 1.84, 35.25], [-1.13, 5.89, 34.63], [-7.22, 6.57, 34.5], [-0.89, 4.2, 34.4], [-4.27, 0.78, 34.43], [-0.36, 8.33, 34.32], [-5.5, 4.36, 33.99], [-7.94, 3.97, 34.12], [-3.18, 8.2, 33.62], [-5.75, 0.26, 33.45], [-1.88, 3.92, 33.05], [-6.87, 5.32, 33.39], [-1.56, 8.41, 33.13], [-3.93, 2.07, 33.2], [-1.36, 1.3, 32.56], [-5.49, 6.3, 32.61], [-7.84, 5.33, 32.0], [-5.76, 7.93, 32.12], [-2.64, 2.53, 32.11], [-1.26, 7.35, 31.86], [-7.27, 8.02, 31.39], [-4.56, 8.51, 31.11]], "largest_force_eV_per_A": 0.048}, "notes_on_the_results": {"warnings": ["The slab of AlSb carries a field, by which its levels are put 0.20 eV higher at the interface than in its middle. The values are less sure for that.", "AlSb's bare levels, and so the dipole, are those of its partly filled plane, and may be far from a real surface's. So may the line-up, where the crystals hardly bond.", "The slab of As₂O₅ carries a field, by which its levels are put 0.28 eV lower at the interface than in its middle. The values are less sure for that.", "As₂O₅'s bare levels, and so the dipole, are those of its partly filled plane, and may be far from a real surface's. So may the line-up, where the crystals hardly bond.", "In r²SCAN's narrower gaps the two crystals' bands overlap, so charge that passes between them may make the offsets too small.", "The joined cell has rearranged, moving an atom of Al in AlSb by 2.5 Å, and another search could end elsewhere.", "The crystals have begun to react or mix, and the values include that. These atoms have lost at least half of their shortest bonds to their own crystal, and are bonded to the other: 1 Al of AlSb (from Sb to O).", "Alone, the slab of AlSb has rearranged, moving an atom of Al by 1.6 Å. Its bare levels are that slab's, and the work is measured against it.", "Alone, the slab of As₂O₅ has rearranged, moving an atom of O by 2.0 Å. Its bare levels are that slab's, and the work is measured against it."]}, "run_times": ["structure search with the learned potential PET-MAD and D3 (176 atoms): 1,219 s on 16 vCPUs (AMD EPYC).", "r²SCAN+rVV10 potentials and edges of a bulk crystal in our DFT code, 2 runs (2 to 28 atoms): 8 to 23 s each on 16 vCPUs (AMD EPYC, Intel Xeon).", "HSE06 band edges of a bulk crystal in our DFT code (2 atoms): 15 s on 16 vCPUs (AMD EPYC).", "HSE06 band edges of a bulk crystal in our DFT code (28 atoms): 14 s on 60 vCPUs (AMD EPYC).", "r²SCAN+rVV10 relaxation of a slab in our DFT code, 5 runs (64 to 176 atoms): 49 to 545 s each on 16 vCPUs (AMD EPYC, Intel Xeon).", "r²SCAN+rVV10 single point of a slab in our DFT code, 5 runs (64 to 176 atoms): 50 to 890 s each on 16 vCPUs (AMD EPYC, Intel Xeon)."]}